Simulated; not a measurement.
{"material": "I4/mmm TiAl₃(112) on R-3c CaCO₃(10-14)", "family": "metals on semiconductors and insulators", "design": {"substrate": "CaCO3", "film": "TiAl3", "fit": 1}, "method": "One abrupt interface between two stoichiometric slabs in vacuum, at 0 K, with the film strained to the substrate. Indices are on the axes of each space group's standard setting. Each crystal was relaxed beforehand in r²SCAN+rVV10 in VASP. The learned potential PET-MAD ranked its faces and endings, and with D3 chose the arrangement, and but for magnetic metals and some other magnets set the film's thinning and inner displacements and each slab's far face, which DFT holds as they are. r²SCAN+rVV10 in our DFT code (PAW, 480 eV, dipole correction) relaxed up to 6 Å on each side of the interface, and the same atoms of each slab alone, for up to three pairs of endings. The values are those of the pair with the highest work of separation less the cost of its two cuts, which is the potential's less what the bare slabs gain in DFT. Band edges are those of the unstrained bulk crystals in HSE06, plus any spin–orbit shift from r²SCAN in VASP, lined up by the atoms' potentials in each slab's middle, and followed to the interface along any field there.", "check_against_measurements": {"summary": "The barriers were compared with published measurements on 249 pairs, whatever face was measured and with a pair's two barriers related by its measured gap, and were 0.45 eV off for electrons and 0.53 for holes (root mean square), with the largest misses on wide gaps. Their differences between two substrates under one metal beat predicting none, though for electrons only narrowly without the gaps of over 5 eV, but those between two metals on one substrate didn't: they were 0.44 eV off against 0.38, though 70% of those measured at 0.2 eV or more had the right sign. The works were compared with those of 62 pairs, mostly from liquid drops on ceramics or glass and then raised by 28% (the median by which the solid metals' calculated surface energies exceed their liquids' measured surface tensions), and were 0.76 J/m² too high on average, most of all on nitrides, SiC and diamond, and their differences were worse than predicting none (1.04 against 0.54 J/m²). The dipole is unchecked. Where two metals' barriers were calculated to differ by 0.65 eV or more, the measured difference was typically a third of that, so a ranking of metals is the calculation's, and may not hold in real contacts. The 25 electron barriers that were calculated at 0.6 eV or less, with 1.5 eV or more for holes, were 0.5 eV too low on average. About a fifth of the library was added after this comparison: most of its magnets, ordered alloys and semimetals, every crystal of over 24 atoms, and those with Pr, Nd or a noble gas. Eleven electron barriers with those metals, seven of them Cr's, were then 0.77 eV off, or 0.43 without Cr on BN, which was 2.2 eV too low. Three more were stopped unfinished.", "properties": {"electron barrier": {"bar": "missed, with an error in a change of substrate of 0.63 eV, against a bar of 0.40 and 1.31 for predicting no change", "least_change_taken_as_resolved": "0.65 eV"}, "hole barrier": {"bar": "missed, with an error in a change of substrate of 0.80 eV, against a bar of 0.40 and 1.71 for predicting no change", "least_change_taken_as_resolved": "0.8 eV"}}, "failed": {"a barrier's change between two metals on one substrate": "an error of 0.44 eV, against a bar of 0.40 and 0.38 for predicting no change", "work of separation": "an error in a change of 1.04 J/m², against a bar of 0.45 and 0.54 for predicting no change"}}, "known_limit": "Against measurements of liquid metals on crystals with a gap, this method's works of separation did worse than predicting no change. They are those of ideal, clean faces, and can be many times the measured ones, above all on diamond, SiC and nitrides. Our DFT code often warns that a k-mesh, which is shifted off Γ, lacks the crystal's symmetry. For 107 bulk crystals with that warning, the HSE06 gaps were within 0.1 eV of VASP's. Its effect on the slabs is untested.", "warnings": ["Nothing tests how far the two crystals would react in time, or whether this interface could be grown. Other faces, endings or oxygen contents can give very different values."], "caution": "Some of these results are doubtful; see the notes after them.", "substrate": {"formula": "CaCO3", "space_group": "R-3c", "lattice_lengths_A": [5.006, 5.006, 16.782], "face": "(10-14)", "cells_in_the_ending": 1, "outer_planes_before_relaxing": "O₂, Ca₂C₂O₂ at 0.8 Å, O₂ at 1.6 Å", "on_the_relaxed_bare_face": "each element's outermost atom lies at a depth of 0.0 Å for O, 0.7 Å for C and 0.7 Å for Ca", "hse06_gap_eV": 7.13, "r2scan_rvv10_gap_without_spin_orbit_coupling_eV": 5.76, "spin_orbit_coupling_included": false, "bare_ionisation_energy_eV": 7.48, "bare_electron_affinity_eV": 0.34}, "film": {"formula": "TiAl3", "space_group": "I4/mmm", "lattice_lengths_A": [3.816, 3.816, 8.548], "face": "(112)", "cells_in_the_ending": 1, "outer_planes_before_relaxing": "TiAl₃, TiAl₃ at 2.3 Å", "on_the_relaxed_bare_face": "each element's outermost atom lies at a depth of 0.0 Å for Al and 0.2 Å for Ti", "note": "The lattice lengths are the unstrained crystal's, and the bare levels the strained film's.", "bare_work_function_eV": 4.25}, "fit": "3 cells of TiAl₃(112) on 2 of CaCO₃(10-14), with [11-1] along [1-210], in 80.5 Å² and 192 atoms; the film is strained by −0.6% and −0.9% in the plane and +0.3% along its normal", "values": {"electron_barrier_eV": 2.59, "hole_barrier_eV": 4.54, "work_of_separation_J_per_m2": 0.67, "shortest_distance_across_A": 1.93, "interface_dipole_eV": 1.31}, "standard_errors": {}, "definitions": {"electron_barrier_eV": "The substrate's conduction edge less the Fermi level.", "hole_barrier_eV": "The Fermi level less the substrate's valence edge.", "work_of_separation_J_per_m2": "The energy to part the interface into two relaxed slabs, with the film still strained.", "shortest_distance_across_A": "The shortest distance between an atom of the substrate and one of the film.", "interface_dipole_eV": "How far joining raises the film's levels against the substrate's, from where a common vacuum level puts them."}, "search": ["the learned potential PET-MAD, with D3's dispersion, relaxed 32 placings, and has a work of separation of 0.86 J/m² for this one", "CaCO₃ ends, before relaxing and in one cell of its face, in O₂, Ca₂C₂O₂ at 0.8 Å, O₂ at 1.6 Å", "TiAl₃ ends, before relaxing and in one cell of its face, in TiAl₃, TiAl₃ at 2.3 Å"], "other_endings": [], "bonding": "shortest distance across 1.93 Å (Al–O, the film's atom first); contacts within 1.17 times their covalent radii and 0.7 Å of both atoms' shortest: Al–O 1.2 per nm² at 1.93 Å, Ti–O 3.7 per nm² at 2.08–2.23 Å, Al–Ca 7.4 per nm² at 3.13–3.47 Å", "structure": {"cell_A": [[5.006, 0.0, 0.0], [0.0, 16.089, 0.0], [0.0, 0.0, 44.8]], "symbols": "O O Ca Ca C C O O O O O O Ca Ca C C O O O O O O Ca Ca C C O O O O O O Ca Ca C C O O O O O O Ca Ca C C O O O O O O Ca Ca C C O O O O O O Ca Ca C C O O O O O O Ca Ca C C O O O O O O Ca Ca C C O O O O O O Ca Ca C C O O O O O O Ca Ca C C O O O O O O Ca Ca C C O O O O Ti Al Al Al Ti Al Al Al Ti Al Al Al Ti Al Al Al Ti Al Al Al Ti Al Al Al Ti Al Al Al Ti Al Al Al Ti Al Al Al Ti Al Al Al Ti Al Al Al Ti Al Al Al Ti Al Al Al Ti Al Al Al Ti Al Al Al Ti Al Al Al Ti Al Al Al Ti Al Al Al", "substrate_atoms": 120, "positions_from_the_learned_potential_A": [[4.18, 1.81, 7.18], [0.81, 5.83, 7.19], [2.48, 4.45, 7.94], [2.52, 0.43, 7.94], [0.02, 6.56, 7.86], [4.97, 2.53, 7.86], [3.74, 6.44, 7.76], [1.25, 2.42, 7.76], [0.5, 7.47, 8.65], [4.49, 3.44, 8.66], [1.89, 4.85, 10.13], [3.11, 0.83, 10.13], [0.0, 7.7, 10.91], [5.0, 3.68, 10.91], [2.49, 1.65, 10.91], [2.51, 5.67, 10.91], [1.21, 1.68, 10.92], [3.79, 5.7, 10.92], [3.16, 2.43, 11.68], [1.84, 6.45, 11.68], [4.36, 7.95, 13.15], [0.65, 3.93, 13.15], [2.5, 2.72, 13.93], [2.5, 6.74, 13.93], [0.0, 4.73, 13.93], [0.0, 0.71, 13.93], [3.72, 4.73, 13.93], [1.29, 0.71, 13.93], [0.65, 5.53, 14.71], [4.36, 1.51, 14.71], [1.86, 3.02, 16.17], [3.15, 7.04, 16.17], [0.0, 5.84, 16.95], [0.0, 1.81, 16.95], [2.5, 7.85, 16.95], [2.5, 3.82, 16.95], [1.21, 7.85, 16.95], [3.79, 3.82, 16.95], [3.15, 0.61, 17.72], [1.86, 4.63, 17.72], [4.37, 6.08, 19.26], [0.58, 2.06, 19.31], [2.54, 0.87, 19.96], [2.45, 4.93, 19.95], [5.0, 2.88, 20.1], [5.0, 6.89, 20.03], [3.71, 2.94, 20.13], [1.28, 6.93, 20.02], [0.69, 3.65, 20.87], [4.35, 7.66, 20.83], [2.12, 1.04, 22.38], [3.85, 5.81, 23.05], [0.27, 3.93, 23.16], [0.24, 15.92, 23.0], [2.7, 6.3, 23.26], [2.83, 1.85, 23.07], [1.64, 5.79, 22.75], [4.1, 1.86, 22.95], [2.59, 7.43, 23.92], [2.24, 2.7, 23.86], [4.18, 9.86, 7.18], [0.81, 13.87, 7.19], [2.48, 12.49, 7.94], [2.52, 8.47, 7.94], [0.02, 14.6, 7.86], [4.97, 10.58, 7.86], [3.74, 14.49, 7.76], [1.25, 10.46, 7.76], [0.5, 15.52, 8.65], [4.49, 11.49, 8.66], [1.89, 12.9, 10.13], [3.11, 8.87, 10.13], [0.0, 15.75, 10.91], [5.0, 11.73, 10.91], [2.49, 9.69, 10.91], [2.51, 13.71, 10.91], [1.21, 9.72, 10.92], [3.79, 13.74, 10.92], [3.16, 10.47, 11.68], [1.84, 14.49, 11.68], [4.36, 15.99, 13.15], [0.65, 11.97, 13.15], [2.5, 10.76, 13.93], [2.5, 14.79, 13.93], [0.0, 12.77, 13.93], [0.0, 8.75, 13.93], [3.72, 12.77, 13.93], [1.29, 8.75, 13.93], [0.65, 13.58, 14.71], [4.36, 9.56, 14.71], [1.86, 11.06, 16.17], [3.15, 15.09, 16.17], [0.0, 13.88, 16.95], [0.0, 9.86, 16.95], [2.5, 15.89, 16.95], [2.5, 11.87, 16.95], [1.21, 15.89, 16.95], [3.79, 11.87, 16.95], [3.15, 8.65, 17.72], [1.86, 12.67, 17.72], [4.43, 14.25, 19.22], [0.68, 10.1, 19.19], [2.55, 8.92, 19.9], [2.56, 12.92, 19.87], [4.99, 10.94, 19.87], [0.02, 14.97, 20.09], [3.71, 10.9, 19.8], [1.3, 14.93, 20.24], [0.57, 11.82, 20.6], [4.34, 15.75, 20.86], [1.95, 9.47, 22.1], [2.76, 12.61, 22.13], [0.56, 11.79, 22.89], [0.24, 7.85, 23.01], [3.11, 13.33, 23.12], [2.75, 9.92, 22.99], [2.22, 13.52, 24.05], [4.02, 9.9, 22.89], [4.29, 13.82, 23.19], [2.16, 10.46, 24.03], [0.17, 10.57, 37.51], [5.0, 13.25, 37.62], [2.61, 11.88, 37.56], [2.61, 9.26, 37.57], [1.58, 13.25, 35.3], [1.61, 10.57, 35.25], [4.09, 9.22, 35.28], [4.09, 11.91, 35.28], [3.02, 10.57, 33.0], [3.02, 13.25, 33.0], [0.52, 11.9, 33.0], [0.52, 9.23, 33.0], [4.45, 13.25, 30.71], [4.45, 10.57, 30.71], [1.95, 9.22, 30.71], [1.95, 11.91, 30.71], [0.89, 10.57, 28.38], [0.87, 13.25, 28.45], [3.37, 11.91, 28.42], [3.39, 9.23, 28.39], [2.22, 13.32, 26.09], [2.43, 10.57, 25.91], [4.86, 9.19, 26.18], [4.81, 11.95, 26.21], [0.17, 5.21, 37.51], [5.0, 7.89, 37.62], [2.61, 6.52, 37.56], [2.61, 3.9, 37.57], [1.58, 7.89, 35.3], [1.61, 5.2, 35.25], [4.09, 3.86, 35.28], [4.09, 6.55, 35.28], [3.02, 5.2, 33.0], [3.02, 7.89, 33.0], [0.52, 6.54, 33.0], [0.52, 3.87, 33.0], [4.45, 7.89, 30.71], [4.45, 5.2, 30.71], [1.95, 3.86, 30.71], [1.95, 6.55, 30.71], [0.87, 5.2, 28.47], [0.9, 7.89, 28.43], [3.39, 6.56, 28.44], [3.37, 3.86, 28.46], [2.3, 7.82, 26.03], [2.41, 5.19, 26.24], [4.82, 3.86, 26.28], [4.87, 6.53, 26.21], [0.17, 15.93, 37.51], [5.0, 2.53, 37.62], [2.61, 1.15, 37.56], [2.61, 14.63, 37.57], [1.58, 2.52, 35.3], [1.61, 15.93, 35.25], [4.09, 14.59, 35.28], [4.09, 1.18, 35.28], [3.02, 15.93, 33.0], [3.02, 2.52, 33.0], [0.52, 1.18, 33.0], [0.52, 14.59, 33.0], [4.45, 2.52, 30.71], [4.45, 15.93, 30.71], [1.95, 14.58, 30.71], [1.95, 1.19, 30.71], [0.86, 15.93, 28.46], [0.89, 2.52, 28.43], [3.38, 1.19, 28.41], [3.36, 14.6, 28.43], [2.24, 2.57, 26.0], [2.34, 15.99, 26.15], [4.79, 14.61, 26.23], [4.82, 1.2, 26.16]], "relaxed_positions_A": [[4.18, 1.81, 7.18], [0.81, 5.83, 7.19], [2.48, 4.45, 7.94], [2.52, 0.43, 7.94], [0.02, 6.56, 7.86], [4.97, 2.53, 7.86], [3.74, 6.44, 7.76], [1.25, 2.42, 7.76], [0.5, 7.47, 8.65], [4.49, 3.44, 8.66], [1.89, 4.85, 10.13], [3.11, 0.83, 10.13], [0.0, 7.7, 10.91], [5.0, 3.68, 10.91], [2.49, 1.65, 10.91], [2.51, 5.67, 10.91], [1.21, 1.68, 10.92], [3.79, 5.7, 10.92], [3.16, 2.43, 11.68], [1.84, 6.45, 11.68], [4.36, 7.95, 13.15], [0.65, 3.93, 13.15], [2.5, 2.72, 13.93], [2.5, 6.74, 13.93], [0.0, 4.73, 13.93], [0.0, 0.71, 13.93], [3.72, 4.73, 13.93], [1.29, 0.71, 13.93], [0.65, 5.53, 14.71], [4.36, 1.51, 14.71], [1.86, 3.02, 16.17], [3.15, 7.04, 16.17], [0.0, 5.84, 16.95], [0.0, 1.81, 16.95], [2.5, 7.85, 16.95], [2.5, 3.82, 16.95], [1.21, 7.85, 16.95], [3.79, 3.82, 16.95], [3.15, 0.61, 17.72], [1.86, 4.63, 17.72], [4.33, 6.09, 19.22], [0.59, 2.05, 19.26], [2.55, 0.87, 20.0], [2.45, 4.96, 20.06], [4.99, 2.88, 20.04], [5.0, 6.92, 19.94], [3.71, 2.95, 20.03], [1.28, 6.94, 19.86], [0.66, 3.64, 20.83], [4.39, 7.72, 20.74], [2.06, 1.01, 22.34], [3.78, 5.8, 22.79], [0.22, 3.94, 23.16], [0.17, 15.94, 23.09], [2.64, 6.3, 23.05], [2.79, 1.87, 22.97], [1.57, 5.82, 22.54], [4.06, 1.88, 22.8], [2.55, 7.38, 23.78], [2.23, 2.74, 23.75], [4.18, 9.86, 7.18], [0.81, 13.87, 7.19], [2.48, 12.49, 7.94], [2.52, 8.47, 7.94], [0.02, 14.6, 7.86], [4.97, 10.58, 7.86], [3.74, 14.49, 7.76], [1.25, 10.46, 7.76], [0.5, 15.52, 8.65], [4.49, 11.49, 8.66], [1.89, 12.9, 10.13], [3.11, 8.87, 10.13], [0.0, 15.75, 10.91], [5.0, 11.73, 10.91], [2.49, 9.69, 10.91], [2.51, 13.71, 10.91], [1.21, 9.72, 10.92], [3.79, 13.74, 10.92], [3.16, 10.47, 11.68], [1.84, 14.49, 11.68], [4.36, 15.99, 13.15], [0.65, 11.97, 13.15], [2.5, 10.76, 13.93], [2.5, 14.79, 13.93], [0.0, 12.77, 13.93], [0.0, 8.75, 13.93], [3.72, 12.77, 13.93], [1.29, 8.75, 13.93], [0.65, 13.58, 14.71], [4.36, 9.56, 14.71], [1.86, 11.06, 16.17], [3.15, 15.09, 16.17], [0.0, 13.88, 16.95], [0.0, 9.86, 16.95], [2.5, 15.89, 16.95], [2.5, 11.87, 16.95], [1.21, 15.89, 16.95], [3.79, 11.87, 16.95], [3.15, 8.65, 17.72], [1.86, 12.67, 17.72], [4.39, 14.27, 19.17], [0.71, 10.16, 19.14], [2.53, 8.94, 19.92], [2.57, 12.93, 19.88], [4.98, 10.98, 19.81], [0.03, 14.98, 20.02], [3.71, 10.91, 19.72], [1.32, 14.93, 20.09], [0.52, 11.87, 20.55], [4.4, 15.75, 20.83], [1.81, 9.47, 22.05], [2.65, 12.57, 22.12], [0.45, 11.78, 22.88], [0.14, 7.84, 23.01], [3.01, 13.35, 23.06], [2.64, 9.93, 22.92], [2.13, 13.6, 23.97], [3.9, 9.89, 22.77], [4.2, 13.84, 23.07], [2.09, 10.49, 23.96], [0.2, 10.55, 37.51], [5.03, 13.23, 37.62], [2.64, 11.85, 37.57], [2.64, 9.24, 37.57], [1.6, 13.23, 35.31], [1.64, 10.54, 35.26], [4.12, 9.2, 35.29], [4.12, 11.89, 35.29], [3.05, 10.54, 33.0], [3.05, 13.22, 33.0], [0.55, 11.88, 33.0], [0.55, 9.21, 33.0], [4.48, 13.22, 30.71], [4.48, 10.54, 30.71], [1.97, 9.2, 30.71], [1.97, 11.89, 30.71], [0.92, 10.55, 28.35], [0.91, 13.23, 28.43], [3.4, 11.88, 28.41], [3.42, 9.21, 28.39], [2.27, 13.31, 26.03], [2.49, 10.54, 25.85], [4.86, 9.16, 26.17], [4.81, 11.94, 26.2], [0.2, 5.18, 37.51], [5.03, 7.87, 37.62], [2.64, 6.49, 37.57], [2.64, 3.88, 37.57], [1.6, 7.86, 35.31], [1.64, 5.18, 35.26], [4.12, 3.84, 35.29], [4.12, 6.52, 35.29], [3.05, 5.18, 33.0], [3.05, 7.86, 33.0], [0.55, 6.52, 33.0], [0.55, 3.84, 33.0], [4.48, 7.86, 30.71], [4.48, 5.18, 30.71], [1.97, 3.83, 30.71], [1.97, 6.52, 30.71], [0.91, 5.18, 28.46], [0.93, 7.87, 28.41], [3.42, 6.53, 28.43], [3.4, 3.84, 28.45], [2.35, 7.78, 25.97], [2.45, 5.16, 26.19], [4.88, 3.82, 26.26], [4.9, 6.51, 26.2], [0.2, 15.91, 37.51], [5.03, 2.5, 37.62], [2.64, 1.13, 37.57], [2.64, 14.6, 37.57], [1.6, 2.5, 35.31], [1.64, 15.91, 35.26], [4.12, 14.56, 35.29], [4.12, 1.16, 35.29], [3.05, 15.91, 33.0], [3.05, 2.5, 33.0], [0.55, 1.15, 33.0], [0.55, 14.57, 33.0], [4.48, 2.5, 30.71], [4.48, 15.91, 30.71], [1.97, 14.56, 30.71], [1.97, 1.16, 30.71], [0.9, 15.9, 28.45], [0.93, 2.5, 28.42], [3.42, 1.16, 28.41], [3.39, 14.57, 28.45], [2.29, 2.54, 25.93], [2.42, 15.98, 26.12], [4.82, 14.57, 26.26], [4.89, 1.19, 26.15]], "largest_force_eV_per_A": 0.16}, "notes_on_the_results": {"warnings": ["The joined cell has rearranged, moving an atom of O in CaCO₃ by 1.6 Å, and another search could end elsewhere."]}, "run_times": ["structure search with the learned potential PET-MAD and D3 (192 atoms): 1,009 s on 16 vCPUs (AMD EPYC).", "r²SCAN+rVV10 potentials and edges of a bulk crystal in our DFT code (10 atoms): 12 s on 16 vCPUs (Intel Xeon).", "HSE06 band edges of a bulk crystal in our DFT code (10 atoms): 6 s on 16 vCPUs (AMD EPYC).", "r²SCAN+rVV10 relaxation of a slab in our DFT code, 3 runs (72 to 192 atoms): 67 to 1,209 s each on 16 vCPUs (AMD EPYC, Intel Xeon).", "r²SCAN+rVV10 single point of a slab in our DFT code, 3 runs (72 to 192 atoms): 29 to 267 s each on 16 vCPUs (AMD EPYC)."]}